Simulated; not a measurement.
{"formula": "PdSiTe3", "space_group": "C2/m", "property": "electric field gradients and quadrupole couplings", "method": {"name": "r²SCAN+rVV10", "program": "dft", "known_error": "In our tests on 74 crystals, 83 quadrupole couplings of various elements lay typically 10% from the measured ones, and within 25% four times in five, though small ones can be far off."}, "notes": ["The gradients are for atoms at rest. Vzz is the tensor's principal value of largest size. A site's number counts its element's sites in the structure's order.", "Spin–orbit coupling is left out, which can move the gradients at and beside Te. In our tests it moved some heavy elements' by next to nothing, and Bi's in Bi₂Se₃ by over half.", "The remaining notes are on the crystal's structure and ground state.", "Without spin–orbit coupling, a narrow gap in r²SCAN+rVV10 of a compound of Sb, Te, Hg or Tl can be too wide as well as too narrow."], "caution": "The crystal's structure or ground state is in some doubt; see the notes after the results.", "values": {"sites": {"Pd": {"Vzz_1e21_V_per_m2": null}, "Si": {"Vzz_1e21_V_per_m2": -0.94, "asymmetry": 0.28, "Vzz_axis": "at 29° to its shortest bond (to Te)"}, "Te1": {"Vzz_1e21_V_per_m2": -61.1, "asymmetry": 0.4}, "Te2": {"Vzz_1e21_V_per_m2": 30.3, "asymmetry": 0.06}, "Te3": {"Vzz_1e21_V_per_m2": 31.7, "asymmetry": 0.24}}}, "structure": {"cell": {"a": 15.757, "b": 3.89, "c": 10.029, "beta": 104.39}, "sites": [["Pd", "4i", 0.1143, 0, 0.4699], ["Si", "4i", 0.4118, 0, 0.1977], ["Te", "4i", 0.131, 0, 0.9677], ["Te", "4i", 0.3143, 0, 0.3628], ["Te", "4i", 0.424, 0, 0.7095]], "relaxed_in": "r²SCAN+rVV10", "starting_structure": "a guess, made by putting other elements into a structure that a learned potential had relaxed, and scaling its cell"}, "ground_state": {"method": "r²SCAN+rVV10", "program": "dft", "energy_above_hull_meV_per_atom": 75, "magnetic_order": "none"}, "notes_on_the_results": {"notes": ["In 10²¹ V/m², Vzz comes out as +0.62 (asymmetry 0.18) at Pd. That isn't given as a value, since it's what is left of large parts that cancel, on which our codes have disagreed.", "By Löwdin's projections, Si's p orbital along the axis of Vzz holds 0.86 electrons, and the two across it 0.83 each on average. These counts move charge from anions to cations, so they compare only between sites with like neighbours, and to about 0.03 electron. In our tests an imbalance of under 0.2 electron followed the gradient poorly.", "The remaining notes are on the crystal's structure and ground state.", "The crystal's relaxation moved far from the starting structure."]}, "run_times": {"this_property": ["r²SCAN+rVV10 single point with electric field gradients (10 atoms, 144 k-points): 9 s on 16 vCPUs (AMD EPYC).", "r²SCAN+rVV10 single point (10 atoms, 144 k-points): 12 s on 16 vCPUs (AMD EPYC).", "Together these used 5.6 vCPU-minutes."]}}